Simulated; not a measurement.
{"film": "amorphous In₂O₃", "defect": "one H in an oxygen vacancy", "series": "Single H atoms in oxygen vacancies in amorphous In₂O₃, from site to site", "method": "Plane-wave PAW DFT in our DFT code, at the one k-point (¼, ¼, ¼) and at the film's own fixed lattice. r²SCAN found the structures, with the middle of a smooth cutoff at 330 eV in the searches and then at 540 eV. HSE06, DD-PBE0 and HISS are single points at those structures, at 510 eV. DD-PBE0 has 1/ε∞ = 0.243 of exact exchange, by the film's calculated ε∞, and HISS is a double range-separated hybrid. An even number of electrons was relaxed without spin, and then tested for a lower magnetic state in r²SCAN, but in the hybrids only at saddles with a narrow gap. \"HSE06, relaxed\" is no single point, but has each structure converged again in HSE06. At each charge DFT relaxed starting structures about the site, and for a full shell that stayed there a learned potential proposed more. The lowest form at the site was taken, which needn't be the lowest in the cell. Where hops were searched, it then settled, step by step, into any lower minimum that it reaches with its electrons kept, either over less than 0.2 eV or, if that minimum is no hop away, by a way no higher than its lowest hop. Values are for the settled form unless they say otherwise. Only forms with the H on metal were searched, and a hydroxyl beside trapped electrons may lie lower. Further electrons count as the defect's if a metal within 4.2 Å of the H has a good share of them, so their trap may be a new bond beside it. Some starts at −1 moved metals or an O by 1 to 3 Å to make room for one, and how fast such a form arises is unknown. The learned potential followed up only the first round of those starts, and only where that gave a new or lower form. A hop moves an O or H by over 1.5 Å to another site, or changes what an H is bonded to. It keeps any trapped electrons at every minimum and saddle on its way, and in r²SCAN has a barrier back of at least 0.15 eV. Its barrier is r²SCAN's highest saddle over the start, with no zero-point energy or correction for images. Where it has several, those within 0.1 eV of that one were tested too, and some lower ones, as where its prefactor is large. Its rate adds the waiting time over any of them that lengthens the wait by a quarter or more in some method. An untested one may still be the slowest. A rate is along that one way, and counts no time in any minimum but the start. A hop's end may fall further. A single hop may be undone, so these aren't the activation energies of diffusion. Climbing-image nudged elastic bands (NEBs) ran towards the likeliest neighbouring minima. A saddle was sought at each hump, and any that converged was relaxed down both sides, until saddles, or NEBs with no hump, joined the two ends, or a few rounds had run. The lowest hops found are given, with each sort of end in turn. Rates are from harmonic transition-state theory with quantum modes and no thermal expansion, times Skodje and Truhlar's tunnelling factor for a parabolic barrier. A prefactor is one saddle's rate divided by exp(−barrier/kT), so it includes the zero-point energy, which the barrier leaves out. Every method's rate has r²SCAN's prefactor, in which any other mode within 15 cm⁻¹ of zero counts as 15. The modes are the whole cell's, at the lower cutoff. Structures and charges are r²SCAN's. In, Ga and Zn count as bonded to O within 2.65, 2.35 and 2.5 Å, and to H within 2.45, 2.2 and 2.25. A bond to O is broken or made if it passes that by 0.15 Å on both sides. Coordinates are in Å from the O, the vacant site, the H or the middle of two H.", "film's_making": "The film is modelled by 7 cubic, periodic and stoichiometric cells of 180 atoms, with no surface and no hydrogen of their own. A learned potential cooled each from a melt, at 30 K/ps from 1,900 to 700 K, at no pressure. Most compositions were cooled more slowly, but those like this one then tend to crystallise. 5 more of this film's cells were dropped for beginning to crystallise. r²SCAN relaxed the cells to zero pressure, though a cube keeps a shear stress of about 1 GPa, and aged them: it put a vacancy (neutral, and +2) or a proton at each O, or a hydride beside each metal atom, relaxed, undid that and relaxed again, and kept any form that was over 0.04 eV lower with no O–O or metal–metal bond. A wider search can still find lower ones. A sputtered or ALD film isn't made so, and its structure may differ.", "known_errors": "At 34 sites r²SCAN's search was repeated with twice the effort and another seed. Of their 50 lowest barriers, 37 stayed within 0.05 eV. The rest moved by a median of 24%, and three several-fold, mostly as the defect began in another form. At the full cutoff and with opposite finite differences, 12 hops' r²SCAN prefactors moved by 0.08 of a decade (root mean square; 20%), but the harmonic approximation itself wasn't tested. Converged again in cells eight times as large, in r²SCAN at the lower cutoff, 61 barriers moved by 0.10 eV (root mean square; 12% of their mean), and most where the defect rearranges the film widely. Nine more had saddles whose filled level lay over r²SCAN's conduction edge or within 0.3 eV of it, and at least four of those ionised. Even with their electrons kept at the defect, the nine fell by 25% on average (17% in HSE06 at those structures), and two by over 75%. At the same structures, 31 r²SCAN barriers differed in VASP by 0.05 eV (root mean square; 6%). Against the RPA at the same structures, 36 barriers of defects with H were on average 12% lower in r²SCAN, and 7 to 8% in HSE06 and DD-PBE0, while HISS's scattered by 12%. For 24 of bare vacancies, the root mean square difference was 5% in HSE06 and DD-PBE0, 10% in r²SCAN and 14% in HISS.", "lab_check": "We found no measured barrier or rate that is known to be this defect's, so these values are unchecked. Models of films' anneals and transistors' drift that were built on like calculations have missed their tests against measurements.", "cell": {"atoms": "In72 O108", "side_Å": 13.59, "film's_density_g/cm³": 6.77}, "site": "cell 7, site 91 (In4), an O that was chosen at random, apart from its cell's others", "charges": [{"charge": "+1", "start": {"vacant_O_site_in_the_perfect_film": {"its_metals_(and_how_many_O_each_has)": "In at 2.12 Å (6 O), In at 2.12 Å (6 O), In at 2.18 Å (6 O), In at 2.25 Å (5 O)", "Bader_charge_e": -1.29, "electron's_potential_energy_over_the_mean_at_O_eV": -0.42}, "hydrogen_is": "H on metal", "hydrogen": [{"nearest_O_Å": 2.604, "its_metals": "In at 1.90 Å (5 O), In at 1.92 Å (5 O), In at 2.37 Å (5 O)", "Bader_charge_e": -0.48}]}, "search": "48 relaxations at neighbouring places, 46 NEBs and 52 saddles", "ionising": "It can give electrons to the conduction band, as it becomes a hydroxyl. In r²SCAN the lowest such way found has its top 1.33 eV over the start. That is only an upper bound, and has no rate, since the band lies well over its true edge at this k-point.", "hops": [{"hop": "from H on metal to a hydroxyl", "saddles_on_the_way": 1, "H_moves_Å": [2.57], "film's_change": {"furthest_move": "O by 0.85 Å", "move_over_0.5_Å": "1 O"}, "saddle": {"its_unstable_mode_moves_most": "H", "hydrogen": [{"nearest_O_Å": 1.482, "its_metals": "In at 2.02 Å (5 O), In at 2.10 Å (5 O)", "Bader_charge_e": -0.12}], "atoms_within_3.5_Å_of_the_moving_H_xyz": "H 0.00 0.00 0.00; O -0.80 0.17 1.23; In 1.18 -1.07 1.24; In 0.85 0.50 -1.86; O 1.56 0.99 2.00; In -2.61 -0.65 0.53; O 1.06 2.40 -0.99; O -1.24 1.06 -2.54; O -2.05 -1.96 -1.25; In 0.05 -2.79 -1.35; O 0.14 -1.39 -2.94; O 0.81 -3.10 0.56; In -0.37 1.60 2.85; In 2.34 2.46 0.60", "imaginary_wavenumber_cm⁻¹": 1319}, "end": {"hydrogen_is": "a hydroxyl", "hydrogen": [{"nearest_O_Å": 0.974, "next_O_Å": 2.37, "between_those_O_Å": 3.28, "nearest_O's_metals": "In at 2.13 Å (5 O), In at 2.25 Å (5 O)", "Bader_charge_e": 0.59}], "trapped_electrons": {"of_the_highest_filled_level": "In with 4 O has 19% (and gains 0.61 e), In with 5 O has 10% (and gains 0.32 e)", "closest_of_those_metals": "In–In at 3.28 Å, against 3.82 in the perfect film"}}, "end_over_the_start_eV": {"r²SCAN": -0.45, "HSE06": -0.41, "DD-PBE0": -0.4, "HISS": -0.06, "HSE06, relaxed": -0.46}, "barrier_eV": {"r²SCAN": 1.13, "HSE06": 1.22, "DD-PBE0": 1.23, "HISS": 1.53, "HSE06, relaxed": 1.22}, "barrier's_range_across_methods": {"eV": 0.41, "percent_of_their_mean": 32}, "zero-point_change_eV": -0.09, "rates": {"100 °C": {"prefactor_THz": 1300.0, "log10_of_the_rate_per_second": {"r²SCAN": -0.1, "HSE06": -1.4, "DD-PBE0": -1.4, "HISS": -5.6, "HSE06, relaxed": -1.3}, "range_in_decades": 5.5, "H's_rate_over_D's": 4.3}, "250 °C": {"prefactor_THz": 360.0, "log10_of_the_rate_per_second": {"r²SCAN": 3.7, "HSE06": 2.8, "DD-PBE0": 2.8, "HISS": -0.2, "HSE06, relaxed": 2.8}, "range_in_decades": 3.9, "H's_rate_over_D's": 2.3}, "400 °C": {"prefactor_THz": 230.0, "log10_of_the_rate_per_second": {"r²SCAN": 5.9, "HSE06": 5.2, "DD-PBE0": 5.2, "HISS": 2.9, "HSE06, relaxed": 5.2}, "range_in_decades": 3.0, "H's_rate_over_D's": 1.9}}}, {"hop": "from H on metal to a hydroxyl", "saddles_on_the_way": 2, "H_moves_Å": [2.43], "film's_change": {"furthest_move": "In by 1.34 Å", "move_over_0.5_Å": "2 In and 3 O", "bonds_broken": "7 In–O", "bonds_made": "4 In–O"}, "saddle": {"its_unstable_mode_moves_most": "H", "hydrogen": [{"nearest_O_Å": 1.591, "its_metals": "In at 1.83 Å (4 O)", "Bader_charge_e": -0.07}], "atoms_within_3.5_Å_of_the_moving_H_xyz": "H 0.00 0.00 0.00; O -0.53 -0.65 -1.35; In 0.45 1.76 0.19; In -2.42 0.37 -1.32; In -1.37 -2.04 1.32; O 2.06 -1.95 0.26; O -1.74 2.23 -0.49; O -2.82 -0.67 0.75; In 0.37 0.46 -2.99; O 0.73 2.31 -1.91; In 0.96 -2.52 -1.54; O 2.71 1.55 -0.24; O 0.22 -1.80 2.60; In 3.17 -0.44 -0.58; O 2.03 -0.90 -2.40; O -0.72 -3.27 -0.30; In 0.59 0.14 3.35", "imaginary_wavenumber_cm⁻¹": 1077}, "end": {"hydrogen_is": "a hydroxyl", "hydrogen": [{"nearest_O_Å": 0.972, "next_O_Å": 2.57, "between_those_O_Å": 3.28, "nearest_O's_metals": "In at 2.19 Å (6 O), In at 2.21 Å (6 O)", "Bader_charge_e": 0.54}], "trapped_electrons": {"of_the_highest_filled_level": "In with 4 O has 17% (and gains 0.66 e), In with 4 O has 16% (and gains 0.50 e)", "closest_of_those_metals": "In–In at 2.91 Å, against 3.82 in the perfect film"}}, "end_over_the_start_eV": {"r²SCAN": 0.09, "HSE06": 0.08, "DD-PBE0": 0.07, "HISS": 0.28, "HSE06, relaxed": 0.07}, "barrier_eV": {"r²SCAN": 1.4, "HSE06": 1.53, "DD-PBE0": 1.52, "HISS": 1.77, "HSE06, relaxed": 1.5}, "barrier's_range_across_methods": {"eV": 0.37, "percent_of_their_mean": 24}, "zero-point_change_eV": -0.07, "rates": {"100 °C": {"prefactor_THz": 420.0, "log10_of_the_rate_per_second": {"r²SCAN": -4.3, "HSE06": -6.0, "DD-PBE0": -6.0, "HISS": -9.3, "HSE06, relaxed": -5.7}, "range_in_decades": 5.0, "H's_rate_over_D's": 2.7}, "250 °C": {"prefactor_THz": 200.0, "log10_of_the_rate_per_second": {"r²SCAN": 0.8, "HSE06": -0.4, "DD-PBE0": -0.4, "HISS": -2.8, "HSE06, relaxed": -0.2}, "range_in_decades": 3.5, "H's_rate_over_D's": 1.9}, "400 °C": {"prefactor_THz": 140.0, "log10_of_the_rate_per_second": {"r²SCAN": 3.6, "HSE06": 2.7, "DD-PBE0": 2.7, "HISS": 0.9, "HSE06, relaxed": 2.9}, "range_in_decades": 2.7, "H's_rate_over_D's": 1.7}}}, {"hop": "from H on metal to a hydroxyl", "saddles_on_the_way": 1, "H_moves_Å": [3.01], "film's_change": {"furthest_move": "In by 0.36 Å"}, "saddle": {"its_unstable_mode_moves_most": "H", "hydrogen": [{"nearest_O_Å": 1.582, "its_metals": "In at 1.87 Å (5 O)", "Bader_charge_e": -0.08}], "atoms_within_3.5_Å_of_the_moving_H_xyz": "H 0.00 0.00 0.00; O 0.99 0.35 -1.19; In -1.50 0.81 -0.78; In -1.04 -0.71 2.21; O 1.71 1.13 1.54; In 1.53 -1.62 -1.61; O 1.04 -1.43 2.26; O -1.19 2.67 0.10; O -2.07 -1.14 -1.90; O 0.15 -2.96 -0.78; In 0.16 2.73 1.65; O -0.95 1.35 -2.84; In -2.10 -2.55 -0.33; O -0.60 1.28 3.05; In 2.96 -0.72 1.61; In 1.11 1.99 -2.61", "imaginary_wavenumber_cm⁻¹": 1326}, "end": {"hydrogen_is": "a hydroxyl", "hydrogen": [{"nearest_O_Å": 1.02, "next_O_Å": 1.57, "between_those_O_Å": 2.59, "nearest_O's_metals": "In at 2.16 Å (5 O), In at 2.24 Å (5 O), In at 2.55 Å (5 O)", "Bader_charge_e": 0.62}], "trapped_electrons": {"of_the_highest_filled_level": "In with 5 O has 17% (and gains 0.55 e), In with 5 O has 13% (and gains 0.40 e)", "closest_of_those_metals": "In–In at 3.18 Å, against 3.82 in the perfect film"}}, "end_over_the_start_eV": {"r²SCAN": -0.85, "HSE06": -0.83, "DD-PBE0": -0.82, "HISS": -0.54, "HSE06, relaxed": -0.85}, "barrier_eV": {"r²SCAN": 1.44, "HSE06": 1.56, "DD-PBE0": 1.56, "HISS": 1.86, "HSE06, relaxed": 1.54}, "barrier's_range_across_methods": {"eV": 0.43, "percent_of_their_mean": 27}, "zero-point_change_eV": -0.1, "rates": {"100 °C": {"prefactor_THz": 4900.0, "log10_of_the_rate_per_second": {"r²SCAN": -3.7, "HSE06": -5.3, "DD-PBE0": -5.3, "HISS": -9.5, "HSE06, relaxed": -5.1}, "range_in_decades": 5.8, "H's_rate_over_D's": 4.1}, "250 °C": {"prefactor_THz": 1400.0, "log10_of_the_rate_per_second": {"r²SCAN": 1.3, "HSE06": 0.2, "DD-PBE0": 0.1, "HISS": -2.8, "HSE06, relaxed": 0.3}, "range_in_decades": 4.1, "H's_rate_over_D's": 2.2}, "400 °C": {"prefactor_THz": 890.0, "log10_of_the_rate_per_second": {"r²SCAN": 4.2, "HSE06": 3.3, "DD-PBE0": 3.3, "HISS": 1.0, "HSE06, relaxed": 3.4}, "range_in_decades": 3.2, "H's_rate_over_D's": 1.8}}}]}], "note_on_the_runs": "A run of rough relaxations has up to four, with the time of all and the steps of the longest.", "run_times": ["rough r²SCAN relaxations of a search, in our DFT code, 15 runs (180 atoms): 362 to 753 s each on 8 vCPUs (AMD EPYC).", "rough r²SCAN bands, with their saddles and descents, in our DFT code, 46 runs (180 atoms): 128 to 1,948 s each on 8 vCPUs (AMD EPYC, Intel Xeon).", "r²SCAN saddle search and single point, in our DFT code, 4 runs (180 atoms): 336 to 509 s each on 8 vCPUs (AMD EPYC).", "single points in HSE06, DD-PBE0, HISS, with the search for lower states, in our DFT code, 6 runs (180 atoms): 40 to 113 s each on one H200.", "HSE06 saddle search and single point, in our DFT code, 3 runs (180 atoms): 34 to 51 s each on one H200.", "r²SCAN relaxation and single point, in our DFT code, 3 runs (180 atoms): 272 to 351 s each on 8 vCPUs (AMD EPYC).", "HSE06 relaxation and single point, in our DFT code, 3 runs (180 atoms): 24 to 32 s each on one H200.", "the whole cell's rough r²SCAN force constants, by finite differences, in our DFT code, 4 runs (180 atoms): 220 to 242 s each on one H200."]}